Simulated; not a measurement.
{"film": "amorphous In–Ga–Zn oxide (In:Ga:Zn = 5:1:6)", "defect": "an oxygen vacancy", "series": "Oxygen vacancies in amorphous In–Ga–Zn oxide (In:Ga:Zn = 5:1:6), from site to site", "method": "Plane-wave PAW DFT in our DFT code, at the one k-point (¼, ¼, ¼) and at the film's own fixed lattice. r²SCAN found the structures, with the middle of a smooth cutoff at 330 eV in the searches and then at 540 eV. HSE06, DD-PBE0 and HISS are single points at those structures, at 510 eV. DD-PBE0 has 1/ε∞ = 0.256 of exact exchange, by the film's calculated ε∞, and HISS is a double range-separated hybrid. An even number of electrons was relaxed without spin, and then tested for a lower magnetic state in r²SCAN, but in the hybrids only at saddles with a narrow gap. \"HSE06, relaxed\" is no single point, but has each structure converged again in HSE06. At each charge DFT relaxed starting structures about the site, and for a full shell that stayed there a learned potential proposed more. The lowest form at the site was taken, which needn't be the lowest in the cell. Where hops were searched, it then settled, step by step, into any lower minimum that it reaches with its electrons kept, either over less than 0.2 eV or, if that minimum is no hop away, by a way no higher than its lowest hop. Values are for the settled form unless they say otherwise. A vacancy lies at that O site of the perfect film which is left over when all O are matched to those by the least movement, so it can move while trapped electrons stay on some of the same metals. An ionised one often settles at another site, and its main level then includes that move. Annealing, which wasn't done, would let an ionised one find lower sites and the glass close up further about it, and so raise its levels. A hop moves an O or H by over 1.5 Å to another site, or changes what an H is bonded to. It keeps any trapped electrons at every minimum and saddle on its way, and in r²SCAN has a barrier back of at least 0.15 eV. Its barrier is r²SCAN's highest saddle over the start, with no zero-point energy or correction for images. Where it has several, those within 0.1 eV of that one were tested too, and some lower ones, as where its prefactor is large. Its rate adds the waiting time over any of them that lengthens the wait by a quarter or more in some method. An untested one may still be the slowest. A rate is along that one way, and counts no time in any minimum but the start. A hop's end may fall further. A single hop may be undone, so these aren't the activation energies of diffusion. Climbing-image nudged elastic bands (NEBs) ran towards the likeliest neighbouring minima. A saddle was sought at each hump, and any that converged was relaxed down both sides, until saddles, or NEBs with no hump, joined the two ends, or a few rounds had run. The lowest hops found are given, with each sort of end in turn. Rates are from harmonic transition-state theory with quantum modes and no thermal expansion, times Skodje and Truhlar's tunnelling factor for a parabolic barrier. A prefactor is one saddle's rate divided by exp(−barrier/kT), so it includes the zero-point energy, which the barrier leaves out. Every method's rate has r²SCAN's prefactor, in which any other mode within 15 cm⁻¹ of zero counts as 15. The modes are the whole cell's, at the lower cutoff. Structures and charges are r²SCAN's. In, Ga and Zn count as bonded to O within 2.65, 2.35 and 2.5 Å, and to H within 2.45, 2.2 and 2.25. A bond to O is broken or made if it passes that by 0.15 Å on both sides. Coordinates are in Å from the O, the vacant site, the H or the middle of two H.", "film's_making": "The film is modelled by 7 cubic, periodic and stoichiometric cells of 162 atoms, with no surface and no hydrogen of their own. A learned potential cooled each from a melt, at 10 K/ps from 1,900 to 700 K, at no pressure. 1 more of this film's cells was dropped for beginning to crystallise. r²SCAN relaxed the cells to zero pressure, though a cube keeps a shear stress of about 1 GPa, and aged them: it put a vacancy (neutral, and +2) or a proton at each O, or a hydride beside each metal atom, relaxed, undid that and relaxed again, and kept any form that was over 0.04 eV lower with no O–O or metal–metal bond. A wider search can still find lower ones. A sputtered or ALD film isn't made so, and its structure may differ.", "known_errors": "At 34 sites r²SCAN's search was repeated with twice the effort and another seed. Of their 50 lowest barriers, 37 stayed within 0.05 eV. The rest moved by a median of 24%, and three several-fold, mostly as the defect began in another form. At the full cutoff and with opposite finite differences, 12 hops' r²SCAN prefactors moved by 0.08 of a decade (root mean square; 20%), but the harmonic approximation itself wasn't tested. Converged again in cells eight times as large, in r²SCAN at the lower cutoff, 61 barriers moved by 0.10 eV (root mean square; 12% of their mean), and most where the defect rearranges the film widely. Nine more had saddles whose filled level lay over r²SCAN's conduction edge or within 0.3 eV of it, and at least four of those ionised. Even with their electrons kept at the defect, the nine fell by 25% on average (17% in HSE06 at those structures), and two by over 75%. At the same structures, 31 r²SCAN barriers differed in VASP by 0.05 eV (root mean square; 6%). Against the RPA at the same structures, 36 barriers of defects with H were on average 12% lower in r²SCAN, and 7 to 8% in HSE06 and DD-PBE0, while HISS's scattered by 12%. For 24 of bare vacancies, the root mean square difference was 5% in HSE06 and DD-PBE0, 10% in r²SCAN and 14% in HISS. ", "lab_check": "We found no measured barrier or rate that is known to be this defect's, so these values are unchecked. Models of films' anneals and transistors' drift that were built on like calculations have missed their tests against measurements.", "cell": {"atoms": "In30 Ga6 Zn36 O90", "side_Å": 12.78, "film's_density_g/cm³": 6.14}, "site": "cell 5, site 148 (In2Zn2), an O that was chosen at random, apart from its cell's others", "charges": [{"charge": "+2", "start": {"vacant_O_site_in_the_perfect_film": {"its_metals_(and_how_many_O_each_has)": "Zn at 1.97 Å (4 O), In at 2.05 Å (4 O), In at 2.12 Å (5 O), Zn at 2.33 Å (5 O)", "Bader_charge_e": -1.26, "electron's_potential_energy_over_the_mean_at_O_eV": -0.22}}, "search": "12 relaxations at neighbouring places, 23 NEBs and 27 saddles", "hops": [{"hop": "the vacancy moves", "saddles_on_the_way": 1, "film's_change": {"furthest_move": "O by 2.63 Å", "move_over_0.5_Å": "3 O, 1 Zn and 1 In", "bonds_broken": "1 In–O, 1 Ga–O and 2 Zn–O", "bonds_made": "1 In–O and 3 Zn–O"}, "saddle": {"its_unstable_mode_moves_most": "O", "moving_O's_metals": "In at 1.99 Å (4 O), Ga at 2.08 Å (5 O), In at 2.22 Å (5 O)", "atoms_within_3.5_Å_of_the_moving_O_xyz": "O 0.00 0.00 0.00; In -1.90 -0.32 0.53; Ga 1.21 1.23 -1.16; In 1.76 -0.88 1.02; O 2.20 -0.35 -0.99; O 0.74 2.55 0.07; In -0.14 -1.06 -2.67; O 0.23 0.93 -2.72; Zn 0.64 2.15 2.09; O -1.96 -2.35 0.64; O 1.56 0.41 2.69; O 1.02 -2.77 1.23; O -0.04 -2.87 -1.66", "imaginary_wavenumber_cm⁻¹": 67}, "end": {"metals_about_the_emptied_site": "In3"}, "end_over_the_start_eV": {"r²SCAN": 0.0, "HSE06": 0.02, "DD-PBE0": 0.02, "HISS": -0.04, "HSE06, relaxed": 0.02}, "barrier_eV": {"r²SCAN": 0.28, "HSE06": 0.39, "DD-PBE0": 0.39, "HISS": 0.47, "HSE06, relaxed": 0.39}, "barrier's_range_across_methods": {"eV": 0.19, "percent_of_their_mean": 50}, "zero-point_change_eV": -0.04, "rates": {"100 °C": {"prefactor_THz": 8.6, "log10_of_the_rate_per_second": {"r²SCAN": 9.1, "HSE06": 7.7, "DD-PBE0": 7.7, "HISS": 6.6, "HSE06, relaxed": 7.7}, "range_in_decades": 2.6}, "250 °C": {"prefactor_THz": 7.6, "log10_of_the_rate_per_second": {"r²SCAN": 10.2, "HSE06": 9.2, "DD-PBE0": 9.1, "HISS": 8.3, "HSE06, relaxed": 9.1}, "range_in_decades": 1.8}, "400 °C": {"prefactor_THz": 7.2, "log10_of_the_rate_per_second": {"r²SCAN": 10.8, "HSE06": 10.0, "DD-PBE0": 9.9, "HISS": 9.3, "HSE06, relaxed": 9.9}, "range_in_decades": 1.4}}}, {"hop": "the vacancy moves", "saddles_on_the_way": 4, "at_the_highest": "a rearrangement on the way", "film's_change": {"furthest_move": "O by 2.88 Å", "move_over_0.5_Å": "6 O, 3 Zn and 1 In", "bonds_broken": "4 In–O, 2 Ga–O and 5 Zn–O", "bonds_made": "3 In–O, 1 Ga–O and 3 Zn–O"}, "saddle": {"its_unstable_mode_moves_most": "O", "moving_O's_metals": "Zn at 1.94 Å (4 O), Zn at 1.97 Å (4 O), In at 2.02 Å (4 O)", "atoms_within_3.5_Å_of_the_moving_O_xyz": "O 0.00 0.00 0.00; Zn -0.11 1.92 -0.22; Zn -0.25 -0.60 1.86; In 1.34 -1.10 -1.04; O -2.14 -0.17 2.05; In -2.49 -0.60 -1.62; O 0.62 -2.38 1.92; O 1.54 2.73 0.31; O 0.51 -2.96 -0.99; O -0.01 2.16 -2.32; Ga 2.62 1.47 1.16; O -0.40 2.22 2.49; O 1.27 -0.55 -3.08; O -1.75 2.90 -0.04", "imaginary_wavenumber_cm⁻¹": 90}, "end": {"metals_about_the_emptied_site": "InZn3"}, "end_over_the_start_eV": {"r²SCAN": -0.41, "HSE06": -0.37, "DD-PBE0": -0.38, "HISS": -0.55, "HSE06, relaxed": -0.37}, "barrier_eV": {"r²SCAN": 1.16, "HSE06": 1.22, "DD-PBE0": 1.22, "HISS": 1.19, "HSE06, relaxed": 1.22}, "barrier's_range_across_methods": {"eV": 0.07, "percent_of_their_mean": 5}, "zero-point_change_eV": 0.0, "other_saddles_that_slow_it": [{"over_r²SCAN's_highest_eV": {"r²SCAN": -0.13, "HSE06": -0.1, "DD-PBE0": -0.1, "HISS": -0.14}, "imaginary_wavenumber_cm⁻¹": 115, "zero-point_change_eV": 0.01, "prefactor_THz": {"100 °C": 5.0, "250 °C": 6.0, "400 °C": 6.5}}], "rates": {"100 °C": {"prefactor_THz": 23.0, "log10_of_the_rate_per_second": {"r²SCAN": -2.3, "HSE06": -3.2, "DD-PBE0": -3.2, "HISS": -2.7, "HSE06, relaxed": -3.2}, "range_in_decades": 0.9}, "250 °C": {"prefactor_THz": 27.0, "log10_of_the_rate_per_second": {"r²SCAN": 2.2, "HSE06": 1.5, "DD-PBE0": 1.5, "HISS": 1.9, "HSE06, relaxed": 1.5}, "range_in_decades": 0.7}, "400 °C": {"prefactor_THz": 29.0, "log10_of_the_rate_per_second": {"r²SCAN": 4.6, "HSE06": 4.1, "DD-PBE0": 4.1, "HISS": 4.4, "HSE06, relaxed": 4.0}, "range_in_decades": 0.6}}, "notes": ["Its rates count the other saddle given too, while the barrier and the prefactor beside them are those of r²SCAN's highest alone. A height over it is from single points at both saddles, as the search left them, with spin tested only at a narrow gap. Relaxed HSE06 takes HSE06's."]}, {"hop": "the vacancy moves", "saddles_on_the_way": 4, "film's_change": {"furthest_move": "O by 2.49 Å", "move_over_0.5_Å": "7 O and 3 Zn", "bonds_broken": "1 In–O, 2 Ga–O and 5 Zn–O", "bonds_made": "3 In–O and 3 Zn–O"}, "saddle": {"its_unstable_mode_moves_most": "O", "moving_O's_metals": "Ga at 1.80 Å (4 O), Zn at 1.83 Å (4 O), Zn at 2.38 Å (5 O)", "atoms_within_3.5_Å_of_the_moving_O_xyz": "O 0.00 0.00 0.00; Ga 1.21 -0.68 1.15; Zn -1.82 -0.19 0.13; Zn 1.72 1.51 -0.65; O 2.44 -0.36 -0.22; Zn 0.18 2.09 1.90; O 0.90 0.39 2.67; O -1.62 0.14 -2.38; O -1.97 -2.20 -0.16; O -2.00 0.10 2.38; In -0.26 -3.01 -0.99; O 1.32 3.06 0.63; O 0.83 2.60 -2.05; O -3.36 0.87 -0.01", "imaginary_wavenumber_cm⁻¹": 145}, "end": {"metals_about_the_emptied_site": "GaZn3"}, "end_over_the_start_eV": {"r²SCAN": -0.17, "HSE06": -0.17, "DD-PBE0": -0.18, "HISS": -0.36, "HSE06, relaxed": -0.18}, "barrier_eV": {"r²SCAN": 1.17, "HSE06": 1.28, "DD-PBE0": 1.28, "HISS": 1.22, "HSE06, relaxed": 1.28}, "barrier's_range_across_methods": {"eV": 0.11, "percent_of_their_mean": 8}, "zero-point_change_eV": 0.0, "other_saddles_that_slow_it": [{"over_r²SCAN's_highest_eV": {"r²SCAN": -0.02, "HSE06": -0.06, "DD-PBE0": -0.06, "HISS": -0.03}, "imaginary_wavenumber_cm⁻¹": 90, "zero-point_change_eV": 0.0, "prefactor_THz": {"100 °C": 23.0, "250 °C": 27.0, "400 °C": 29.0}}], "rates": {"100 °C": {"prefactor_THz": 89.0, "log10_of_the_rate_per_second": {"r²SCAN": -2.4, "HSE06": -3.5, "DD-PBE0": -3.5, "HISS": -2.9, "HSE06, relaxed": -3.5}, "range_in_decades": 1.1}, "250 °C": {"prefactor_THz": 110.0, "log10_of_the_rate_per_second": {"r²SCAN": 2.1, "HSE06": 1.4, "DD-PBE0": 1.4, "HISS": 1.8, "HSE06, relaxed": 1.4}, "range_in_decades": 0.8}, "400 °C": {"prefactor_THz": 120.0, "log10_of_the_rate_per_second": {"r²SCAN": 4.7, "HSE06": 4.1, "DD-PBE0": 4.1, "HISS": 4.4, "HSE06, relaxed": 4.1}, "range_in_decades": 0.6}}, "notes": ["Its rates count the other saddle given too, while the barrier and the prefactor beside them are those of r²SCAN's highest alone. A height over it is from single points at both saddles, as the search left them, with spin tested only at a narrow gap. Relaxed HSE06 takes HSE06's."]}]}, {"charge": "0", "start": {"vacant_O_site_in_the_perfect_film": {"its_metals_(and_how_many_O_each_has)": "Zn at 1.97 Å (4 O), In at 2.05 Å (4 O), In at 2.12 Å (5 O), Zn at 2.33 Å (5 O)", "Bader_charge_e": -1.26, "electron's_potential_energy_over_the_mean_at_O_eV": -0.22}, "trapped_electrons": {"of_the_highest_filled_level": "In with 3 O has 26% (and gains 0.75 e), In with 4 O has 11% (and gains 0.28 e)", "closest_of_those_metals": "In–In at 3.02 Å, against 3.57 in the perfect film"}}, "search": "13 relaxations at neighbouring places, 11 NEBs and 13 saddles", "ionising": "It can give electrons to the conduction band. In r²SCAN the lowest such way found has its top 0.60 eV over the start. That is only an upper bound, and has no rate, since the band lies well over its true edge at this k-point. That way is lower than any hop that was found at this charge, so in r²SCAN it would probably ionise first.", "hops": [{"hop": "the vacancy moves", "saddles_on_the_way": 1, "film's_change": {"furthest_move": "O by 2.49 Å", "move_over_0.5_Å": "3 O", "bonds_broken": "1 In–O, 1 Ga–O and 3 Zn–O", "bonds_made": "2 In–O and 2 Zn–O"}, "saddle": {"its_unstable_mode_moves_most": "O", "moving_O's_metals": "Ga at 2.06 Å (4 O), Zn at 2.10 Å (5 O), In at 2.15 Å (4 O), In at 2.33 Å (5 O)", "atoms_within_3.5_Å_of_the_moving_O_xyz": "O 0.00 0.00 0.00; Ga 0.97 0.39 -1.77; Zn 0.24 1.14 1.74; In -1.86 -1.07 0.01; In 1.58 -1.60 0.61; O 1.70 -1.31 -1.48; O 1.34 -0.52 2.41; O -1.42 2.15 1.68; O -2.13 -1.19 -1.98; In -1.63 2.76 -0.33; O 0.17 0.04 -3.41; O 1.89 2.12 1.94", "imaginary_wavenumber_cm⁻¹": 115}, "end": {"trapped_electrons": {"of_the_highest_filled_level": "Zn with 2 O has 19% (and gains 0.50 e), Ga with 3 O has 18% (and gains 0.61 e)", "closest_of_those_metals": "Zn–Ga at 2.40 Å, against 2.72 in the perfect film"}, "metals_about_the_emptied_site": "InGaZn2"}, "end_over_the_start_eV": {"r²SCAN": 0.83, "HSE06": 0.82, "DD-PBE0": 0.81, "HISS": 0.69, "HSE06, relaxed": 0.81}, "barrier_eV": {"r²SCAN": 1.07, "HSE06": 1.28, "DD-PBE0": 1.35, "HISS": 1.67}, "barrier's_range_across_methods": {"eV": 0.6, "percent_of_their_mean": 45}, "zero-point_change_eV": -0.06, "rates": {"100 °C": {"prefactor_THz": 260.0, "log10_of_the_rate_per_second": {"DD-PBE0": -3.9}}, "250 °C": {"prefactor_THz": 210.0, "log10_of_the_rate_per_second": {"DD-PBE0": 1.3}}, "400 °C": {"prefactor_THz": 200.0, "log10_of_the_rate_per_second": {"DD-PBE0": 4.2}}}, "notes": ["At the saddle, in relaxed HSE06, the electrons lie in the conduction band, so there is no value.", "At the saddle, in r²SCAN, HSE06 and HISS, the highest filled level lies over the conduction edge or within 0.3 eV of it, so in a larger cell the band may take its electrons.", "At the saddle, the program warns of gap_may_close in relaxed HSE06."]}]}], "note_on_the_runs": "A run of rough relaxations has up to four, with the time of all and the steps of the longest.", "run_times": ["rough r²SCAN relaxations of a search, in our DFT code, 7 runs (161 atoms): 31 to 384 s each on 8 vCPUs (AMD EPYC).", "rough r²SCAN bands, with their saddles and descents, in our DFT code, 34 runs (161 atoms): 99 to 1,027 s each on 8 vCPUs (AMD EPYC).", "r²SCAN saddle search and single point, in our DFT code, 5 runs (161 atoms): 176 to 339 s each on 8 vCPUs (AMD EPYC).", "single points in HSE06, DD-PBE0, HISS, with the search for lower states, in our DFT code, 8 runs (161 atoms): 35 to 89 s each on one H200.", "HSE06 saddle search and single point, in our DFT code, 4 runs (161 atoms): 25 to 29 s each on one H200.", "r²SCAN relaxation and single point, in our DFT code, 4 runs (161 atoms): 143 to 236 s each on 8 vCPUs (AMD EPYC).", "HSE06 relaxation and single point, in our DFT code, 4 runs (161 atoms): 19 to 25 s each on one H200.", "the whole cell's rough r²SCAN force constants, by finite differences, in our DFT code, 6 runs (161 atoms): 137 to 154 s each on one H200.", "the whole cell's rough r²SCAN force constants, by finite differences, in our DFT code (161 atoms): 148 s on one H100.", "single points in r²SCAN, HSE06, DD-PBE0, HISS, with the search for lower states, in our DFT code, 3 runs (161 atoms): 39 to 41 s each on one H100."]}